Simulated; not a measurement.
{"formula": "Ba3ThF10", "space_group": "Cmcm", "property": "lattice thermal conductivity", "of": {"temperature_K": 300}, "method": {"name": "harmonic phonons by finite displacements in r²SCAN", "program": "Our DFT code for the forces and phonopy 4.13 for the interpolation, with our own scripts for the force constants and sums", "known_error": "In our tests of r²SCAN, 11 of 136 crystals with a measured structure had an imaginary mode, and in 7 crystals whose lowest mode was at 20i to 73i cm⁻¹, VASP's lay within 9 cm⁻¹ of it."}, "notes": ["Wavevectors q are in the reciprocal axes of the conventional cell.", "The vibrations are calculated without spin–orbit coupling, which can shift them with such heavy atoms.", "The remaining notes are on the crystal's structure and ground state.", "The gap of a halide in r²SCAN is typically 25 to 35% too narrow, by our tests.", "With spin–orbit coupling a gap in r²SCAN is usually too narrow, so it needn't be nearer the real one than the gap without."], "structure": {"cell": {"a": 11.149, "b": 13.561, "c": 6.36}, "sites": [["Ba", "4c", 0, 0.1082, 0.25], ["Ba", "8g", 0.218, 0.3918, 0.25], ["Th", "4c", 0, 0.6804, 0.25], ["F", "8e", 0.1353, 0, 0], ["F", "8f", 0, 0.4022, 0.0564], ["F", "8g", 0.1743, 0.5881, 0.25], ["F", "16h", 0.1246, 0.2239, 0.5264]], "relaxed_in": "r²SCAN", "starting_structure": "a guess, made by putting other elements into another crystal's structure, and relaxing or resizing it with learned potentials"}, "values": {"conductivity_W_per_m_K": null}, "ground_state": {"method": "r²SCAN", "program": "our DFT code", "energy_above_hull_meV_per_atom": 0, "magnetic_order": "none"}, "notes_on_the_results": {"notes": ["No conductivity was calculated, since the Boltzmann equation needs every phonon to be real.", "There are imaginary modes at 3 of the 6 wavevectors that were calculated. The lowest calculated mode is 58i cm⁻¹ at q = (1/2, 1/2, 0). It has 82% of its kinetic energy on F and 18% on Ba. F moves furthest. So the crystal would distort at 0 K, unless zero-point motion prevents it. Heat can make such a structure stable, which harmonic phonons can't show."]}, "run_times": {"this_property": ["Our DFT code, r²SCAN single point (28 atoms, 32 k-points): 44 s on 4 vCPUs (Intel Xeon).", "Our DFT code, r²SCAN single point, 108 runs: from 8 s (28 atoms, 32 k-points) to 84 s (56 atoms, 16 k-points) on 16 vCPUs, summing to 53 min.", "Our DFT code, r²SCAN DFPT permittivity and Born charges with their ground state (28 atoms, 24 k-points, further k-points of its own for the field's response): 14 s on 16 vCPUs (AMD EPYC).", "phonopy, phonon spectrum and thermal properties from given force constants (28 atoms): 7 s on 4 vCPUs (AMD EPYC).", "phonopy, phonon density of states from given force constants (28 atoms): 4 s on 4 vCPUs (AMD EPYC).", "Together these used 14 vCPU-hours."]}}